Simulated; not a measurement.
{"series": "Adsorption of the methylchlorosilanes on bare α-quartz SiO₂(0001), closed by siloxane bridges", "what_changes": "the number of Cl", "about": "These values are gathered from the members' own records, and the series may have further members that aren't given here. A pair of members is compared in the methods that have both. The methods disagree on it if two put it in opposite orders, each by more than any stated margin, and it's otherwise too close to tell if one is within that margin. Signs are counted likewise. A percentage is null where the mean size is within the margin. Agreement between methods doesn't show that they're right.", "quantities": [{"quantity": "adsorption energy, in eV", "methods_and_checks": ["Plane-wave PAW DFT, with one adsorbate in a periodic slab's cell. A learned potential proposed the poses, r²SCAN+rVV10 relaxed the best, and the other functionals took its lowest structure, which they relaxed again on metals and left as it was elsewhere, so another form may be lower in them. Each value is for the lowest structure found in which the adsorbate stays whole, counted from the clean slab and the free adsorbate, and is negative for binding. A member that reacted in every start, or in effect in its lowest structure, is missing. Reactions weren't searched for and no barrier was calculated, so a member with no remark on a lower product may be only metastable too. Members can also differ in their cell, as each one's coverage shows, and unlike surfaces in their slab's thickness and in how fully they're ended."], "members": [{"member": "SiMe4", "note": "0.7 per nm²; no bond to the surface; its class is unchecked against measurements", "r²SCAN+rVV10": -0.29, "rev-vdW-DF2": -0.28, "RPBE-D3": -0.36, "HSE06-D3": -0.4, "ωB97M-V": -0.34}, {"member": "SiMe3Cl", "note": "0.7 per nm²; no bond to the surface; its class is unchecked against measurements", "r²SCAN+rVV10": -0.34, "rev-vdW-DF2": -0.32, "RPBE-D3": -0.38, "HSE06-D3": -0.45, "ωB97M-V": -0.38}, {"member": "SiCl4", "note": "0.7 per nm²; no bond to the surface; its class is unchecked against measurements", "r²SCAN+rVV10": -0.34, "rev-vdW-DF2": -0.3, "RPBE-D3": -0.36, "HSE06-D3": -0.46, "ωB97M-V": -0.38}], "agreement": {"margin": 0.05, "all methods": {"on_each_member's_sign": {"agree": 3, "disagree": 0}, "on_each_pair's_order": {"agree": 0, "disagree": 0, "too_close_to_tell": 3}}, "rev-vdW-DF2 against r²SCAN+rVV10": {"on_each_member's_sign": {"agree": 3, "disagree": 0}, "on_each_pair's_order": {"agree": 0, "disagree": 0, "too_close_to_tell": 3}, "mean_difference": 0.0233, "mean_absolute_difference_as_percent_of_the_mean_size": 7.2, "mean_absolute_difference_in_changes_between_members_as_percent_of_their_mean_size": null}, "RPBE-D3 against r²SCAN+rVV10": {"on_each_member's_sign": {"agree": 3, "disagree": 0}, "on_each_pair's_order": {"agree": 0, "disagree": 0, "too_close_to_tell": 3}, "mean_difference": -0.0433, "mean_absolute_difference_as_percent_of_the_mean_size": 13.4, "mean_absolute_difference_in_changes_between_members_as_percent_of_their_mean_size": null}, "HSE06-D3 against r²SCAN+rVV10": {"on_each_member's_sign": {"agree": 3, "disagree": 0}, "on_each_pair's_order": {"agree": 0, "disagree": 0, "too_close_to_tell": 3}, "mean_difference": -0.113, "mean_absolute_difference_as_percent_of_the_mean_size": 35.1, "mean_absolute_difference_in_changes_between_members_as_percent_of_their_mean_size": null}, "ωB97M-V against r²SCAN+rVV10": {"on_each_member's_sign": {"agree": 3, "disagree": 0}, "on_each_pair's_order": {"agree": 0, "disagree": 0, "too_close_to_tell": 3}, "mean_difference": -0.0433, "mean_absolute_difference_as_percent_of_the_mean_size": 13.4, "mean_absolute_difference_in_changes_between_members_as_percent_of_their_mean_size": null}}}]}